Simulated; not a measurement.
{"material": "amorphous Mg₄₃Si₃₁Al₂₆ oxide", "family": "silicate, aluminate and oxynitride glasses", "design": {"Al": 26, "Mg": 43, "Sr": 0, "La": 0, "Y": 0, "Sc": 0, "Ta": 0, "Ti": 0, "nitrogen": 0}, "nominal_atomic_percent": {"Mg": 17.62, "Si": 12.71, "Al": 10.66, "O": 59.02}, "method": "One small cell of this glass, which a learned potential quenched from the melt. r²SCAN in the DFT code relaxed the atoms without spin, in a cell whose volume the potential had set, and HSE06 was run on the result. A gap lies between a cell's highest filled and lowest empty levels at Γ, so tail and defect states count. The formation energy is from the elements' crystals and O₂ and N₂ molecules, with no correction. The quench is many orders of magnitude faster than any real melt's, and the glass has no hydrogen or pores, so a deposited film may be denser or lighter. This composition may crystallise or unmix when it is really melted.", "check_against_measurements": "None of these values has been checked against measurements.", "atoms_in_the_cell": {"Al": 8, "Mg": 14, "O": 46, "Si": 10}, "shows_crystalline_order": false, "formation_energy_ev_per_atom": -2.988, "r2scan_gap_ev": 4.329, "hse06_gap_ev": 5.403, "relaxation": {"converged": true, "steps": 5, "energy_change_ev": -0.055, "largest_force_left_ev_per_angstrom": 0.031}, "structure_from_the_learned_potential": {"cubic_cell_side_angstrom": 9.871, "positions_angstrom": {"Al": [[0.343, 2.791, 0.665], [5.867, 2.178, 0.373], [5.358, 0.296, 5.714], [8.287, 5.052, 1.028], [2.445, 9.65, 8.268], [3.213, 2.04, 1.565], [4.7, 9.411, 0.667], [4.09, 2.351, 8.132]], "Mg": [[0.312, 8.912, 6.568], [6.03, 3.012, 5.72], [1.267, 5.767, 5.659], [2.47, 7.094, 0.015], [2.745, 0.344, 3.833], [6.117, 5.134, 3.675], [7.055, 0.35, 7.905], [6.365, 7.137, 6.388], [0.621, 3.645, 3.296], [4.297, 5.806, 8.13], [8.832, 3.874, 5.615], [1.721, 2.286, 6.137], [7.321, 7.458, 9.602], [2.725, 6.281, 3.122]], "O": [[9.289, 1.492, 9.823], [1.496, 6.994, 1.737], [2.346, 8.587, 6.895], [0.755, 9.402, 8.591], [1.511, 2.251, 1.902], [8.413, 0.992, 3.553], [5.753, 7.932, 0.962], [6.657, 2.177, 1.896], [0.948, 0.081, 4.737], [4.418, 6.939, 6.516], [1.042, 4.114, 6.778], [5.288, 1.636, 6.968], [3.378, 8.852, 9.5], [2.265, 4.552, 3.985], [4.03, 3.253, 2.518], [6.066, 3.407, 8.986], [4.152, 6.04, 0.248], [4.632, 6.341, 2.86], [8.172, 9.053, 9.008], [4.013, 9.224, 5.037], [1.327, 3.677, 9.424], [8.824, 0.571, 6.282], [9.329, 3.895, 1.753], [3.473, 3.978, 7.779], [4.063, 2.246, 0.049], [2.668, 1.391, 7.662], [6.317, 9.035, 6.581], [4.791, 4.208, 4.864], [7.232, 6.436, 4.744], [9.242, 7.608, 3.333], [9.52, 7.183, 5.989], [9.85, 9.103, 1.232], [6.596, 5.427, 1.549], [5.983, 1.308, 4.422], [9.599, 5.225, 4.419], [6.437, 6.047, 8.206], [3.056, 2.137, 4.717], [8.821, 6.74, 0.912], [8.368, 4.621, 9.224], [7.351, 3.423, 4.152], [5.886, 0.521, 9.64], [7.358, 3.971, 6.812], [0.139, 2.511, 4.895], [2.394, 7.128, 4.803], [2.105, 6.042, 8.281], [3.762, 0.369, 1.999]], "Si": [[3.347, 7.916, 5.819], [8.837, 6.674, 4.604], [5.241, 6.402, 1.38], [1.893, 4.437, 8.154], [7.097, 1.972, 3.414], [3.569, 3.537, 4.039], [9.855, 7.606, 1.837], [9.462, 9.78, 9.664], [7.08, 4.494, 8.302], [9.446, 0.959, 4.825]]}}, "structure_relaxed_by_dft": {"cubic_cell_side_angstrom": 9.871, "positions_angstrom": {"Al": [[0.355, 2.793, 0.66], [5.849, 2.184, 0.385], [5.37, 0.284, 5.699], [8.295, 5.061, 1.022], [2.433, 9.633, 8.27], [3.226, 2.057, 1.571], [4.697, 9.411, 0.67], [4.086, 2.335, 8.13]], "Mg": [[0.298, 8.913, 6.551], [6.02, 3.002, 5.714], [1.26, 5.768, 5.662], [2.459, 7.078, 0.032], [2.75, 0.347, 3.831], [6.112, 5.12, 3.674], [7.013, 0.352, 7.917], [6.339, 7.135, 6.373], [0.64, 3.636, 3.286], [4.287, 5.809, 8.144], [8.811, 3.859, 5.578], [1.733, 2.309, 6.148], [7.316, 7.473, 9.617], [2.729, 6.269, 3.132]], "O": [[9.289, 1.504, 9.813], [1.485, 7.006, 1.763], [2.313, 8.587, 6.883], [0.742, 9.399, 8.601], [1.521, 2.256, 1.901], [8.429, 1.011, 3.544], [5.74, 7.92, 0.944], [6.662, 2.179, 1.892], [0.949, 0.061, 4.688], [4.398, 6.952, 6.531], [1.058, 4.129, 6.79], [5.302, 1.623, 6.974], [3.376, 8.836, 9.5], [2.277, 4.538, 3.977], [4.065, 3.248, 2.537], [6.091, 3.404, 8.998], [4.14, 6.009, 0.268], [4.639, 6.339, 2.866], [8.161, 9.067, 9.007], [4.016, 9.216, 5.038], [1.351, 3.677, 9.423], [8.845, 0.579, 6.255], [9.343, 3.908, 1.743], [3.485, 3.969, 7.776], [4.057, 2.253, 0.047], [2.66, 1.378, 7.671], [6.331, 9.029, 6.578], [4.786, 4.214, 4.875], [7.228, 6.416, 4.753], [9.226, 7.616, 3.349], [9.503, 7.178, 5.992], [9.843, 9.117, 1.24], [6.601, 5.434, 1.535], [5.987, 1.319, 4.425], [9.599, 5.23, 4.411], [6.418, 6.039, 8.201], [3.062, 2.133, 4.723], [8.824, 6.754, 0.916], [8.383, 4.647, 9.213], [7.341, 3.422, 4.144], [5.877, 0.53, 9.639], [7.358, 3.962, 6.814], [0.163, 2.511, 4.885], [2.382, 7.129, 4.8], [2.127, 6.042, 8.284], [3.765, 0.381, 2.0]], "Si": [[3.333, 7.926, 5.817], [8.826, 6.667, 4.613], [5.241, 6.395, 1.382], [1.909, 4.442, 8.157], [7.103, 1.965, 3.408], [3.578, 3.526, 4.049], [9.845, 7.622, 1.855], [9.452, 9.785, 9.669], [7.086, 4.499, 8.305], [9.472, 0.96, 4.805]]}}, "run_times": ["a learned potential's quench at 7 K/ps in LAMMPS, 4 melts to a run, 4 runs (398 to 400 atoms): 4,101 to 4,586 s each on 4 vCPUs (AMD EPYC).", "a learned potential's quench of 6 small cells in LAMMPS (78 atoms): 220 s on 4 vCPUs (AMD EPYC).", "r²SCAN relaxation, 6 runs (78 to 83 atoms): 15 to 30 s each on 16 vCPUs (AMD EPYC, Intel Xeon).", "r²SCAN single point, 6 runs (78 to 83 atoms): 6 to 9 s each on 16 vCPUs (AMD EPYC, Intel Xeon).", "HSE06 single point, 6 runs (78 to 83 atoms): 14 to 29 s each on 16 vCPUs (AMD EPYC, Intel Xeon)."]}